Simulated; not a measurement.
{"formula": "Cs2B2S7", "space_group": "C2/c", "property": "orbital make-up of the electronic states", "method": {"name": "r²SCAN+rVV10, with Löwdin's projections of the states", "program": "our DFT code", "known_error": "In our tests on 61 crystals, our DFT code and VASP agreed within 0.05 eV on a centre and 1 point on a share nine times in ten, but another choice of orbitals often changes a share by 10 to 60% of itself, and typically moves a centre by 0.1 eV, or by 0.3 for an early metal's d and 0.7 for a metal's p."}, "notes": ["Our DFT code projects the states on free atoms' orbitals, made orthogonal by Löwdin's method, and our own script averages over energy, so counts and shares are approximate.", "A shell's centre is the mean energy of the middle 80% of its filled states, over all its element's atoms, and its marks are the means around their 10% and 90% points. Its count includes its share of the bonds, so a formally empty shell has one too.", "Energies are from the valence-band top, and states are counted down to −17 eV. A shell may have gaps between its marks, so its centre is a mean and needn't be a level. Weight in a distant band can pull a mark far out, and the centre too.", "The shares of the highest filled and the lowest empty state are means over any states that are degenerate with them. Those within 0.3 eV can differ, since a flatter band nearby can outweigh that state.", "The rest of the states lies in shells that aren't named, such as most elements' outer s, or in no orbital, as between the atoms. Most metals' empty p shells aren't projected on, so their neighbours' counts and shares take in part of that weight.", "The empty d shell of Cs isn't projected on, so the other atoms' shares take in part of that weight.", "These states are calculated without spin–orbit coupling, which would split Cs 5p.", "The remaining notes are on the crystal's structure and ground state.", "The gap in r²SCAN+rVV10 is typically 20 to 30% too narrow, by our tests."], "values": {"filled_shells": {"Cs 5p": {"electrons_per_atom": 6.0, "centre_eV": -7.6, "lower_mark_eV": -7.8, "upper_mark_eV": -7.1}, "B 2p": {"electrons_per_atom": 2.3, "centre_eV": null, "lower_mark_eV": null, "upper_mark_eV": -1.9}, "S 3p": {"electrons_per_atom": 4.4, "centre_eV": -2.78, "lower_mark_eV": -7.3, "upper_mark_eV": -0.2}}, "shares_within_0.3_eV_of_the_valence_band_top_percent": {"S 3p": 93, "B 2p": 2, "the rest": 5}, "shares_within_0.3_eV_of_the_conduction_band_bottom_percent": {"S 3p": 70, "B 2p": 5, "the rest": 25}, "shares_of_the_highest_filled_state_percent": {"S 3p": 95, "B 2p": 1, "the rest": 3}, "shares_of_the_lowest_empty_state_percent": {"S 3p": 65, "B 2p": 6, "the rest": 30}}, "structure": {"cell": {"a": 15.491, "b": 7.327, "c": 12.464, "beta": 125.09}, "sites": [["Cs", "8f", 0.1054, 0.2429, 0.0207], ["B", "8f", 0.1153, 0.2688, 0.3529], ["S", "4e", 0, 0.4358, 0.25], ["S", "8f", 0.0755, 0.0322, 0.2707], ["S", "8f", 0.1389, 0.2781, 0.5215], ["S", "8f", 0.2257, 0.3745, 0.3493]], "relaxed_in": "r²SCAN+rVV10", "starting_structure": "a guess, made by putting other elements into another crystal's structure, and relaxing or resizing it with learned potentials"}, "ground_state": {"method": "r²SCAN+rVV10", "program": "our DFT code", "energy_above_hull_meV_per_atom": 10, "magnetic_order": "none"}, "notes_on_the_results": {"notes": ["Part of B 2p lies far down, among the s bands, which pull its lower mark down to −14.0 eV, and can pull its centre too, which comes out at −6.60 eV, so neither is given as a value.", "The highest energy at which Cs 5p holds most of the states is −7.28 eV, with no empty range between that and the next filled states."]}, "run_times": {"this_property": ["Our DFT code, r²SCAN+rVV10 single point with density of states (22 atoms, 4×4×4 k-mesh, 9×9×9 k-mesh for the density of states): 1.9 min on 16 vCPUs (Intel Xeon)."]}}